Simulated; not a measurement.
{"material": "Pm-3m NbIr₃(111) on Cmc2₁ Al₄CO₄(010)", "family": "metals on semiconductors and insulators", "design": {"substrate": "Al4CO4", "film": "NbIr3", "fit": 1}, "method": "One abrupt interface between two stoichiometric slabs in vacuum, at 0 K, with the film strained to the substrate. Indices are on the axes of each space group's standard setting. Each crystal was relaxed beforehand in r²SCAN+rVV10 in VASP. The learned potential PET-MAD ranked its faces and endings, and with D3 chose the arrangement, and but for magnetic metals and some other magnets set the film's thinning and inner displacements and each slab's far face, which DFT holds as they are. r²SCAN+rVV10 in our DFT code (PAW, 480 eV, dipole correction) relaxed up to 6 Å on each side of the interface, and the same atoms of each slab alone, for up to three pairs of endings. The values are those of the pair with the highest work of separation less the cost of its two cuts, which is the potential's less what the bare slabs gain in DFT. Band edges are those of the unstrained bulk crystals in HSE06, plus any spin–orbit shift from r²SCAN in VASP, lined up by the atoms' potentials in each slab's middle, and followed to the interface along any field there.", "check_against_measurements": {"summary": "The barriers were compared with published measurements on 249 pairs, whatever face was measured and with a pair's two barriers related by its measured gap, and were 0.45 eV off for electrons and 0.53 for holes (root mean square), with the largest misses on wide gaps. Their differences between two substrates under one metal beat predicting none, though for electrons only narrowly without the gaps of over 5 eV, but those between two metals on one substrate didn't: they were 0.44 eV off against 0.38, though 70% of those measured at 0.2 eV or more had the right sign. The works were compared with those of 62 pairs, mostly from liquid drops on ceramics or glass and then raised by 28% (the median by which the solid metals' calculated surface energies exceed their liquids' measured surface tensions), and were 0.76 J/m² too high on average, most of all on nitrides, SiC and diamond, and their differences were worse than predicting none (1.04 against 0.54 J/m²). The dipole is unchecked. Where two metals' barriers were calculated to differ by 0.65 eV or more, the measured difference was typically a third of that, so a ranking of metals is the calculation's, and may not hold in real contacts. The 25 electron barriers that were calculated at 0.6 eV or less, with 1.5 eV or more for holes, were 0.5 eV too low on average. About a fifth of the library was added after this comparison: most of its magnets, ordered alloys and semimetals, every crystal of over 24 atoms, and those with Pr, Nd or a noble gas. Eleven electron barriers with those metals, seven of them Cr's, were then 0.77 eV off, or 0.43 without Cr on BN, which was 2.2 eV too low. Three more were stopped unfinished.", "properties": {"electron barrier": {"bar": "missed, with an error in a change of substrate of 0.63 eV, against a bar of 0.40 and 1.31 for predicting no change", "least_change_taken_as_resolved": "0.65 eV"}, "hole barrier": {"bar": "missed, with an error in a change of substrate of 0.80 eV, against a bar of 0.40 and 1.71 for predicting no change", "least_change_taken_as_resolved": "0.8 eV"}}, "failed": {"a barrier's change between two metals on one substrate": "an error of 0.44 eV, against a bar of 0.40 and 0.38 for predicting no change", "work of separation": "an error in a change of 1.04 J/m², against a bar of 0.45 and 0.54 for predicting no change"}}, "known_limit": "Against measurements of liquid metals on crystals with a gap, this method's works of separation did worse than predicting no change. They are those of ideal, clean faces, and can be many times the measured ones, above all on diamond, SiC and nitrides.", "warnings": ["Nothing tests how far the two crystals would react in time, or whether this interface could be grown. Other faces, endings or oxygen contents can give very different values."], "caution": "Some of these results are doubtful; see the notes after them.", "substrate": {"formula": "Al4CO4", "space_group": "Cmc2_1", "lattice_lengths_A": [5.732, 8.5, 9.073], "face": "(010)", "cells_in_the_ending": 1, "outer_planes_before_relaxing": "O, Al₂C at 1.1 Å, Al at 1.7 Å, AlO₃ at 2.1 Å", "on_the_relaxed_bare_face": "each element's outermost atom lies at a depth of 0.0 Å for O, 0.5 Å for C and 0.8 Å for Al", "hse06_gap_eV": 5.21, "r2scan_rvv10_gap_without_spin_orbit_coupling_eV": 4.27, "spin_orbit_coupling_included": false, "bare_ionisation_energy_eV": 8.25, "bare_electron_affinity_eV": 3.04}, "film": {"formula": "NbIr3", "space_group": "Pm-3m", "lattice_lengths_A": [3.888, 3.888, 3.888], "face": "(111)", "cells_in_the_ending": 1, "outer_planes_before_relaxing": "NbIr₃, NbIr₃ at 2.2 Å", "on_the_relaxed_bare_face": "each element's outermost atom lies at a depth of 0.0 Å for Ir and 0.0 Å for Nb", "note": "The lattice lengths are the unstrained crystal's, and the bare levels the strained film's.", "bare_work_function_eV": 5.33}, "fit": "2 cells of NbIr₃(111) on 1 of Al₄CO₄(010), with [10-1] along [100], in 52.0 Å² and 138 atoms; the film is strained by +4.2% and −4.7% in the plane and +0.2% along its normal", "values": {"electron_barrier_eV": 2.08, "hole_barrier_eV": 3.13, "work_of_separation_J_per_m2": 2.37, "shortest_distance_across_A": 2.1, "interface_dipole_eV": 0.21}, "standard_errors": {}, "definitions": {"electron_barrier_eV": "The substrate's conduction edge less the Fermi level.", "hole_barrier_eV": "The Fermi level less the substrate's valence edge.", "work_of_separation_J_per_m2": "The energy to part the interface into two relaxed slabs, with the film still strained.", "shortest_distance_across_A": "The shortest distance between an atom of the substrate and one of the film.", "interface_dipole_eV": "How far joining raises the film's levels against the substrate's, from where a common vacuum level puts them."}, "search": ["the learned potential PET-MAD, with D3's dispersion, relaxed 32 placings, and has a work of separation of 2.29 J/m² for this one", "Al₄CO₄ ends, before relaxing and in one cell of its face, in O, Al₂C at 1.1 Å, Al at 1.7 Å, AlO₃ at 2.1 Å", "NbIr₃ ends, before relaxing and in one cell of its face, in NbIr₃, NbIr₃ at 2.2 Å"], "other_endings": [], "bonding": "shortest distance across 2.10 Å (Nb–O, the film's atom first); contacts within 1.17 times their covalent radii and 0.7 Å of both atoms' shortest: Nb–O 1.9 per nm² at 2.10 Å, Ir–O 3.8 per nm² at 2.13–2.21 Å, Ir–C 3.8 per nm² at 2.21–2.27 Å, Nb–C 1.9 per nm² at 2.31 Å, Ir–Al 11.5 per nm² at 2.46–2.73 Å, Nb–Al 1.9 per nm² at 2.86 Å", "structure": {"cell_A": [[5.732, 0.0, 0.0], [0.0, 9.073, 0.0], [0.0, 0.0, 48.0]], "symbols": "O C Al Al Al O O Al O O Al O O Al Al Al O C C O Al Al Al O O Al O O Al O O Al Al Al O C C O Al Al Al O O Al O O Al O O Al Al Al O C C O Al Al Al O O Al O O Al O O Al Al Al O C C O Al Al Al O O Al O O Al O O Al Al Al C O Nb Ir Ir Ir Nb Ir Ir Ir Nb Ir Ir Ir Nb Ir Ir Ir Nb Ir Ir Ir Nb Ir Ir Ir Nb Ir Ir Ir Nb Ir Ir Ir Nb Ir Ir Ir Nb Ir Ir Ir Nb Ir Ir Ir Nb Ir Ir Ir", "substrate_atoms": 90, "positions_from_the_learned_potential_A": [[2.86, 0.69, 7.08], [5.73, 2.74, 7.6], [4.2, 1.73, 7.86], [1.53, 1.73, 7.86], [2.86, 8.58, 8.54], [4.37, 0.25, 8.96], [1.36, 0.25, 8.96], [0.0, 4.03, 8.9], [2.86, 2.65, 8.69], [2.86, 7.09, 9.51], [5.73, 9.03, 9.97], [1.37, 4.74, 9.8], [4.36, 4.73, 9.81], [2.86, 3.7, 10.08], [1.55, 6.36, 10.59], [4.18, 6.36, 10.59], [5.73, 1.39, 11.02], [5.73, 7.39, 10.99], [2.86, 2.95, 11.88], [2.86, 5.92, 11.8], [1.32, 1.9, 12.17], [4.41, 1.9, 12.17], [0.0, 8.34, 12.69], [1.46, 0.3, 12.99], [4.27, 0.3, 12.99], [2.87, 4.53, 13.03], [0.0, 2.71, 13.06], [0.0, 7.24, 14.05], [2.87, 9.06, 14.07], [4.27, 4.84, 14.11], [1.46, 4.84, 14.11], [0.0, 3.8, 14.42], [4.42, 6.43, 14.95], [1.31, 6.43, 14.95], [2.87, 1.41, 15.2], [2.87, 7.48, 15.21], [0.0, 2.94, 16.15], [0.0, 5.94, 16.15], [4.18, 1.9, 16.4], [1.55, 1.9, 16.4], [2.87, 8.34, 16.94], [4.33, 0.3, 17.24], [1.4, 0.3, 17.24], [0.0, 4.53, 17.28], [2.87, 2.71, 17.31], [2.87, 7.24, 18.3], [0.0, 9.06, 18.32], [1.4, 4.84, 18.36], [4.33, 4.84, 18.36], [2.87, 3.8, 18.67], [1.55, 6.43, 19.2], [4.18, 6.43, 19.2], [0.0, 1.41, 19.45], [0.0, 7.48, 19.46], [2.87, 2.94, 20.4], [2.87, 5.94, 20.4], [1.31, 1.9, 20.65], [4.42, 1.9, 20.65], [0.0, 8.34, 21.19], [1.46, 0.3, 21.49], [4.27, 0.3, 21.49], [2.87, 4.53, 21.53], [0.0, 2.71, 21.56], [0.0, 7.24, 22.55], [2.87, 9.06, 22.57], [4.27, 4.84, 22.61], [1.46, 4.84, 22.61], [5.73, 3.8, 22.91], [4.41, 6.45, 23.46], [1.32, 6.45, 23.46], [2.87, 1.33, 23.76], [2.87, 7.51, 23.76], [5.72, 2.9, 24.62], [5.73, 5.94, 24.62], [4.19, 1.85, 24.94], [1.53, 1.85, 24.93], [2.87, 8.38, 25.55], [4.34, 0.35, 25.96], [1.38, 0.35, 25.93], [5.72, 4.51, 25.69], [2.86, 2.75, 25.7], [2.86, 7.15, 26.77], [0.01, 0.24, 27.22], [1.4, 4.85, 26.69], [4.33, 4.87, 26.72], [2.86, 3.9, 26.97], [1.56, 6.33, 27.7], [4.18, 6.39, 27.75], [0.04, 7.49, 28.13], [3.01, 2.99, 28.43], [4.37, 0.48, 40.92], [0.12, 2.7, 40.91], [1.51, 0.46, 40.89], [2.89, 2.71, 40.91], [1.5, 2.0, 38.76], [0.05, 8.82, 38.73], [4.37, 2.02, 38.73], [2.95, 8.82, 38.73], [1.5, 8.1, 36.47], [2.93, 1.29, 36.48], [4.37, 8.1, 36.47], [0.07, 1.29, 36.48], [4.37, 0.57, 34.28], [0.06, 2.84, 34.23], [1.5, 0.57, 34.25], [2.94, 2.83, 34.23], [1.48, 2.11, 31.95], [0.08, 8.93, 31.98], [4.38, 2.13, 31.96], [2.97, 8.94, 31.99], [1.48, 8.24, 29.81], [2.88, 1.36, 29.78], [1.44, 3.64, 29.84], [0.03, 1.38, 29.6], [1.51, 5.01, 40.92], [2.99, 7.24, 40.91], [4.37, 5.0, 40.89], [0.02, 7.24, 40.91], [4.37, 6.53, 38.76], [2.92, 4.28, 38.73], [1.5, 6.56, 38.73], [0.08, 4.28, 38.73], [4.37, 3.56, 36.47], [0.07, 5.83, 36.48], [1.5, 3.56, 36.47], [2.93, 5.83, 36.48], [1.52, 5.1, 34.27], [2.94, 7.38, 34.24], [4.37, 5.11, 34.25], [0.07, 7.38, 34.24], [4.34, 6.67, 31.98], [2.96, 4.38, 32.01], [1.52, 6.67, 32.03], [0.09, 4.4, 32.01], [4.49, 3.62, 29.79], [0.05, 5.93, 29.8], [4.4, 8.2, 29.74], [2.86, 5.9, 29.77]], "relaxed_positions_A": [[2.86, 0.69, 7.08], [5.73, 2.74, 7.6], [4.2, 1.73, 7.86], [1.53, 1.73, 7.86], [2.86, 8.58, 8.54], [4.37, 0.25, 8.96], [1.36, 0.25, 8.96], [0.0, 4.03, 8.9], [2.86, 2.65, 8.69], [2.86, 7.09, 9.51], [5.73, 9.03, 9.97], [1.37, 4.74, 9.8], [4.36, 4.73, 9.81], [2.86, 3.7, 10.08], [1.55, 6.36, 10.59], [4.18, 6.36, 10.59], [5.73, 1.39, 11.02], [5.73, 7.39, 10.99], [2.86, 2.95, 11.88], [2.86, 5.92, 11.8], [1.32, 1.9, 12.17], [4.41, 1.9, 12.17], [0.0, 8.34, 12.69], [1.46, 0.3, 12.99], [4.27, 0.3, 12.99], [2.87, 4.53, 13.03], [0.0, 2.71, 13.06], [0.0, 7.24, 14.05], [2.87, 9.06, 14.07], [4.27, 4.84, 14.11], [1.46, 4.84, 14.11], [0.0, 3.8, 14.42], [4.42, 6.43, 14.95], [1.31, 6.43, 14.95], [2.87, 1.41, 15.2], [2.87, 7.48, 15.21], [0.0, 2.94, 16.15], [0.0, 5.94, 16.15], [4.18, 1.9, 16.4], [1.55, 1.9, 16.4], [2.87, 8.34, 16.94], [4.33, 0.3, 17.24], [1.4, 0.3, 17.24], [0.0, 4.53, 17.28], [2.87, 2.71, 17.31], [2.87, 7.24, 18.3], [0.0, 9.06, 18.32], [1.4, 4.84, 18.36], [4.33, 4.84, 18.36], [2.87, 3.8, 18.67], [1.55, 6.43, 19.2], [4.18, 6.43, 19.2], [0.0, 1.41, 19.45], [0.0, 7.48, 19.46], [2.87, 2.94, 20.4], [2.87, 5.94, 20.4], [1.31, 1.9, 20.65], [4.42, 1.9, 20.65], [0.0, 8.34, 21.19], [1.46, 0.3, 21.49], [4.27, 0.3, 21.49], [2.87, 4.53, 21.53], [0.0, 2.71, 21.56], [0.0, 7.24, 22.55], [2.87, 9.06, 22.57], [4.27, 4.84, 22.61], [1.46, 4.84, 22.61], [5.73, 3.8, 22.91], [4.41, 6.45, 23.46], [1.32, 6.44, 23.46], [2.87, 1.33, 23.76], [2.87, 7.51, 23.76], [5.73, 2.9, 24.62], [5.73, 5.94, 24.63], [4.19, 1.85, 24.94], [1.54, 1.85, 24.93], [2.87, 8.39, 25.54], [4.35, 0.36, 25.96], [1.38, 0.35, 25.93], [5.72, 4.51, 25.7], [2.86, 2.75, 25.71], [2.86, 7.17, 26.78], [0.01, 0.23, 27.2], [1.4, 4.87, 26.71], [4.33, 4.88, 26.74], [2.86, 3.92, 26.95], [1.56, 6.35, 27.7], [4.17, 6.41, 27.76], [0.03, 7.5, 28.19], [3.0, 3.0, 28.42], [4.38, 0.46, 40.96], [0.13, 2.69, 40.95], [1.52, 0.44, 40.93], [2.9, 2.69, 40.95], [1.51, 1.98, 38.81], [0.06, 8.8, 38.77], [4.38, 2.0, 38.77], [2.96, 8.8, 38.77], [1.51, 8.08, 36.52], [2.94, 1.28, 36.52], [4.38, 8.08, 36.52], [0.08, 1.28, 36.52], [4.37, 0.56, 34.31], [0.06, 2.83, 34.27], [1.5, 0.57, 34.28], [2.95, 2.82, 34.26], [1.49, 2.12, 31.95], [0.1, 8.94, 32.02], [4.38, 2.13, 31.99], [2.97, 8.93, 32.02], [1.47, 8.25, 29.82], [2.89, 1.38, 29.81], [1.47, 3.65, 29.87], [0.04, 1.4, 29.63], [1.52, 5.0, 40.96], [3.0, 7.22, 40.95], [4.38, 4.98, 40.93], [0.03, 7.23, 40.95], [4.38, 6.52, 38.81], [2.93, 4.27, 38.77], [1.51, 6.54, 38.77], [0.09, 4.26, 38.77], [4.38, 3.55, 36.52], [0.08, 5.81, 36.52], [1.51, 3.55, 36.52], [2.94, 5.81, 36.52], [1.51, 5.09, 34.31], [2.93, 7.37, 34.27], [4.37, 5.1, 34.28], [0.07, 7.37, 34.27], [4.36, 6.67, 31.98], [2.97, 4.4, 32.05], [1.51, 6.67, 32.05], [0.09, 4.39, 32.04], [4.45, 3.63, 29.8], [0.05, 5.93, 29.83], [4.42, 8.21, 29.8], [2.87, 5.93, 29.8]], "largest_force_eV_per_A": 0.04}, "notes_on_the_results": {"warnings": ["The joined cell has rearranged, moving an atom of O in Al₄CO₄ by 3.0 Å, and another search could end elsewhere.", "The crystals have begun to react or mix, and the values include that. These atoms have lost at least half of their shortest bonds to their own crystal, and are bonded to the other: 1 O of Al₄CO₄ (from Al to Nb)."]}, "run_times": ["structure search with the learned potential PET-MAD and D3 (138 atoms): 307 s on 16 vCPUs (AMD EPYC).", "r²SCAN+rVV10 potentials and edges of a bulk crystal in our DFT code (18 atoms): 7 s on 16 vCPUs (AMD EPYC).", "HSE06 band edges of a bulk crystal in our DFT code (18 atoms): 10 s on 16 vCPUs (AMD EPYC).", "r²SCAN+rVV10 relaxation of a slab in our DFT code, 3 runs (48 to 138 atoms): 36 to 356 s each on 16 vCPUs (AMD EPYC, Intel Xeon).", "r²SCAN+rVV10 single point of a slab in our DFT code, 3 runs (48 to 138 atoms): 64 to 261 s each on 16 vCPUs (Intel Xeon)."]}